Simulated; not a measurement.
{"formula": "SrAlB3O7", "space_group": "Cmme", "property": "infrared spectrum", "method": {"name": "r²SCAN, from the harmonic vibrations at Γ and the Born charges", "program": "dft", "known_error": "In our tests of r²SCAN on 200 measured infrared and Raman lines of 41 crystals, half of the frequencies were within 1.6% and nine in ten within 7%, soft ones worst, but no intensity was compared with a measurement."}, "notes": ["By symmetry, the optical modes are 8Ag + 6B1g + 7B2g + 9B3g, seen in Raman spectra alone; 12B1u + 11B2u + 9B3u, seen in infrared spectra alone; and 7Au, seen in neither.", "Only a few kinds of bond are examined in naming a mode's motion, so it may also stretch others.", "The lines are at their harmonic, transverse frequencies. Stability away from Γ wasn't calculated. Intensities are areas, averaged over directions and for a mole of the formula as it's written. A relative one has the largest as 100, and is null where symmetry forbids the line. Brackets give the direction of the field that is absorbed. Only the main shares of the kinetic energy are given.", "The remaining notes are on the crystal's structure and ground state.", "The gap in r²SCAN is typically 20 to 30% too narrow, by our tests."], "structure": {"cell": {"a": 8.089, "b": 11.849, "c": 4.41}, "sites": [["Sr", "4e", 0.25, 0.25, 0], ["Al", "4c", 0, 0, 0], ["B", "4b", 0.25, 0, 0.5], ["B", "8m", 0, 0.1353, 0.4629], ["O", "4g", 0, 0.25, 0.3462], ["O", "8m", 0, 0.1282, 0.7779], ["O", "16o", 0.145, 0.072, 0.304]], "relaxed_in": "r²SCAN", "starting_structure": "a guess, made by putting other elements into another crystal's structure, and relaxing or resizing it with learned potentials"}, "values": {"infrared_active_lines": 32, "strongest_line_cm-1": 1227, "its_intensity_km_per_mol": 2207, "total_intensity_km_per_mol": 10838, "highest_polar_longitudinal_frequency_cm-1": 1383, "lines": [{"frequency_cm-1": 105, "symmetry": "B3u (∥ a)", "relative_intensity": 1, "raman_active": false, "kinetic_energy": "Sr 93%"}, {"frequency_cm-1": 131, "symmetry": "B1u (∥ c)", "relative_intensity": 3, "raman_active": false, "kinetic_energy": "Sr 79%"}, {"frequency_cm-1": 135, "symmetry": "Au", "relative_intensity": null, "raman_active": false, "kinetic_energy": "Sr 95%"}, {"frequency_cm-1": 177, "symmetry": "B3u (∥ a)", "relative_intensity": 4, "raman_active": false, "kinetic_energy": "Sr 65%, O 23%"}, {"frequency_cm-1": 186, "symmetry": "B1u (∥ c)", "relative_intensity": 0, "raman_active": false, "kinetic_energy": "Sr 75%"}, {"frequency_cm-1": 191, "symmetry": "B2u (∥ b)", "relative_intensity": 7, "raman_active": false, "kinetic_energy": "Sr 65%, O 25%"}, {"frequency_cm-1": 199, "symmetry": "B2g", "relative_intensity": null, "raman_active": true, "kinetic_energy": "O 84%, B 16%"}, {"frequency_cm-1": 279, "symmetry": "B3u (∥ a)", "relative_intensity": 4, "raman_active": false, "kinetic_energy": "O 74%"}, {"frequency_cm-1": 282, "symmetry": "Au", "relative_intensity": null, "raman_active": false, "kinetic_energy": "Al 51%, O 44%"}, {"frequency_cm-1": 287, "symmetry": "B2u (∥ b)", "relative_intensity": 0, "raman_active": false, "kinetic_energy": "Al 45%, O 43%"}, {"frequency_cm-1": 298, "symmetry": "B1g", "relative_intensity": null, "raman_active": true, "kinetic_energy": "O 91%"}, {"frequency_cm-1": 300, "symmetry": "B1u (∥ c)", "relative_intensity": 0, "raman_active": false, "kinetic_energy": "O 57%, Al 29%"}, {"frequency_cm-1": 313, "symmetry": "B3u (∥ a)", "relative_intensity": 6, "raman_active": false, "kinetic_energy": "Al 60%, O 32%"}, {"frequency_cm-1": 317, "symmetry": "B1g", "relative_intensity": null, "raman_active": true, "kinetic_energy": "O 86%"}, {"frequency_cm-1": 352, "symmetry": "Ag", "relative_intensity": null, "raman_active": true, "kinetic_energy": "O 83%, B 17%"}, {"frequency_cm-1": 352, "symmetry": "Au", "relative_intensity": null, "raman_active": false, "kinetic_energy": "O 44%, Al 37%, B 19%"}, {"frequency_cm-1": 352, "symmetry": "B3g", "relative_intensity": null, "raman_active": true, "kinetic_energy": "O 85%, B 15%"}, {"frequency_cm-1": 356, "symmetry": "B2g", "relative_intensity": null, "raman_active": true, "kinetic_energy": "O 99%"}, {"frequency_cm-1": 373, "symmetry": "B1g", "relative_intensity": null, "raman_active": true, "kinetic_energy": "O 85%"}, {"frequency_cm-1": 383, "symmetry": "B2g", "relative_intensity": null, "raman_active": true, "kinetic_energy": "O 91%"}, {"frequency_cm-1": 395, "symmetry": "B3u (∥ a)", "relative_intensity": 1, "raman_active": false, "kinetic_energy": "O 96%"}, {"frequency_cm-1": 426, "symmetry": "B1u (∥ c)", "relative_intensity": 39, "raman_active": false, "kinetic_energy": "Al 62%, O 36%"}, {"frequency_cm-1": 436, "symmetry": "B2u (∥ b)", "relative_intensity": 8, "raman_active": false, "kinetic_energy": "Al 52%, O 43%"}, {"frequency_cm-1": 442, "symmetry": "B3g", "relative_intensity": null, "raman_active": true, "kinetic_energy": "O 65%, B 35%"}, {"frequency_cm-1": 445, "symmetry": "B2u (∥ b)", "relative_intensity": 0, "raman_active": false, "kinetic_energy": "O 49%, Al 39%"}, {"frequency_cm-1": 460, "symmetry": "B3g", "relative_intensity": null, "raman_active": true, "kinetic_energy": "O 98%"}, {"frequency_cm-1": 464, "symmetry": "B1u (∥ c)", "relative_intensity": 7, "raman_active": false, "kinetic_energy": "O 74%"}, {"frequency_cm-1": 473, "symmetry": "Ag", "relative_intensity": null, "raman_active": true, "kinetic_energy": "O 94%"}, {"frequency_cm-1": 490, "symmetry": "Au", "relative_intensity": null, "raman_active": false, "kinetic_energy": "O 95%"}, {"frequency_cm-1": 499, "symmetry": "B3u (∥ a)", "relative_intensity": 9, "raman_active": false, "kinetic_energy": "O 93%"}, {"frequency_cm-1": 501, "symmetry": "B2g", "relative_intensity": null, "raman_active": true, "kinetic_energy": "O 88%"}, {"frequency_cm-1": 539, "symmetry": "B1u (∥ c)", "relative_intensity": 1, "raman_active": false, "kinetic_energy": "O 75%, Al 22%"}, {"frequency_cm-1": 574, "symmetry": "B2g", "relative_intensity": null, "raman_active": true, "kinetic_energy": "O 57%, B 43%"}, {"frequency_cm-1": 583, "symmetry": "Ag", "relative_intensity": null, "raman_active": true, "kinetic_energy": "O 95%"}, {"frequency_cm-1": 594, "symmetry": "B1u (∥ c)", "relative_intensity": 3, "raman_active": false, "kinetic_energy": "O 53%, Al 30%, B 17%"}, {"frequency_cm-1": 598, "symmetry": "B3g", "relative_intensity": null, "raman_active": true, "kinetic_energy": "O 80%, B 20%"}, {"frequency_cm-1": 611, "symmetry": "B2u (∥ b)", "relative_intensity": 3, "raman_active": false, "kinetic_energy": "O 62%, Al 21%, B 17%"}, {"frequency_cm-1": 627, "symmetry": "Au", "relative_intensity": null, "raman_active": false, "kinetic_energy": "O 97%"}, {"frequency_cm-1": 630, "symmetry": "B3u (∥ a)", "relative_intensity": 46, "raman_active": false, "kinetic_energy": "O 64%, B 35%"}, {"frequency_cm-1": 632, "symmetry": "B2u (∥ b)", "relative_intensity": 11, "raman_active": false, "kinetic_energy": "O 77%, B 23%"}, {"frequency_cm-1": 660, "symmetry": "Ag", "relative_intensity": null, "raman_active": true, "kinetic_energy": "O 96%"}, {"frequency_cm-1": 682, "symmetry": "B1g", "relative_intensity": null, "raman_active": true, "kinetic_energy": "O 55%, B 45%"}, {"frequency_cm-1": 703, "symmetry": "B1g", "relative_intensity": null, "raman_active": true, "kinetic_energy": "O 67%, B 33%", "motion": "stretches B–O"}, {"frequency_cm-1": 712, "symmetry": "B3u (∥ a)", "relative_intensity": 72, "raman_active": false, "kinetic_energy": "O 60%, B 39%", "motion": "stretches B–O"}, {"frequency_cm-1": 717, "symmetry": "B3g", "relative_intensity": null, "raman_active": true, "kinetic_energy": "B 51%, O 49%", "motion": "stretches B–O"}, {"frequency_cm-1": 739, "symmetry": "B2g", "relative_intensity": null, "raman_active": true, "kinetic_energy": "O 63%, B 37%", "motion": "stretches B–O"}, {"frequency_cm-1": 739, "symmetry": "B2u (∥ b)", "relative_intensity": 57, "raman_active": false, "kinetic_energy": "O 50%, B 32%, Al 18%"}, {"frequency_cm-1": 742, "symmetry": "Au", "relative_intensity": null, "raman_active": false, "kinetic_energy": "O 63%, B 35%"}, {"frequency_cm-1": 765, "symmetry": "B1u (∥ c)", "relative_intensity": 1, "raman_active": false, "kinetic_energy": "O 79%, B 18%"}, {"frequency_cm-1": 785, "symmetry": "B3g", "relative_intensity": null, "raman_active": true, "kinetic_energy": "O 86%"}, {"frequency_cm-1": 789, "symmetry": "B2u (∥ b)", "relative_intensity": 24, "raman_active": false, "kinetic_energy": "O 72%, B 19%"}, {"frequency_cm-1": 818, "symmetry": "Ag", "relative_intensity": null, "raman_active": true, "kinetic_energy": "O 88%"}, {"frequency_cm-1": 847, "symmetry": "B1u (∥ c)", "relative_intensity": 0, "raman_active": false, "kinetic_energy": "O 70%, B 17%"}, {"frequency_cm-1": 890, "symmetry": "Ag", "relative_intensity": null, "raman_active": true, "kinetic_energy": "O 77%, B 23%"}, {"frequency_cm-1": 903, "symmetry": "B2u (∥ b)", "relative_intensity": 61, "raman_active": false, "kinetic_energy": "O 58%, B 41%", "motion": "stretches B–O"}, {"frequency_cm-1": 904, "symmetry": "B3g", "relative_intensity": null, "raman_active": true, "kinetic_energy": "O 61%, B 39%", "motion": "stretches B–O"}, {"frequency_cm-1": 943, "symmetry": "B1u (∥ c)", "relative_intensity": 0, "raman_active": false, "kinetic_energy": "B 61%, O 37%", "motion": "stretches B–O"}, {"frequency_cm-1": 951, "symmetry": "B1g", "relative_intensity": null, "raman_active": true, "kinetic_energy": "B 84%, O 16%", "motion": "stretches B–O"}, {"frequency_cm-1": 968, "symmetry": "Au", "relative_intensity": null, "raman_active": false, "kinetic_energy": "O 56%, B 39%", "motion": "stretches B–O"}, {"frequency_cm-1": 981, "symmetry": "B3u (∥ a)", "relative_intensity": 10, "raman_active": false, "kinetic_energy": "B 89%", "motion": "stretches B–O"}, {"frequency_cm-1": 991, "symmetry": "B2g", "relative_intensity": null, "raman_active": true, "kinetic_energy": "B 82%, O 18%", "motion": "stretches B–O"}, {"frequency_cm-1": 997, "symmetry": "B1u (∥ c)", "relative_intensity": 4, "raman_active": false, "kinetic_energy": "B 72%, O 26%", "motion": "stretches B–O"}, {"frequency_cm-1": 1002, "symmetry": "Ag", "relative_intensity": null, "raman_active": true, "kinetic_energy": "B 60%, O 40%", "motion": "stretches B–O"}, {"frequency_cm-1": 1115, "symmetry": "B3g", "relative_intensity": null, "raman_active": true, "kinetic_energy": "B 59%, O 41%", "motion": "stretches B–O"}, {"frequency_cm-1": 1118, "symmetry": "B2u (∥ b)", "relative_intensity": 0, "raman_active": false, "kinetic_energy": "B 49%, O 48%", "motion": "stretches B–O"}, {"frequency_cm-1": 1147, "symmetry": "B2u (∥ b)", "relative_intensity": 6, "raman_active": false, "kinetic_energy": "B 70%, O 30%", "motion": "stretches B–O"}, {"frequency_cm-1": 1182, "symmetry": "B3g", "relative_intensity": null, "raman_active": true, "kinetic_energy": "B 65%, O 35%", "motion": "stretches B–O"}, {"frequency_cm-1": 1188, "symmetry": "Ag", "relative_intensity": null, "raman_active": true, "kinetic_energy": "B 72%, O 28%", "motion": "stretches B–O"}, {"frequency_cm-1": 1227, "symmetry": "B1u (∥ c)", "relative_intensity": 100, "raman_active": false, "kinetic_energy": "B 75%, O 24%", "motion": "stretches B–O"}]}, "ground_state": {"method": "r²SCAN", "program": "dft", "energy_above_hull_meV_per_atom": 0, "magnetic_order": "none"}, "notes_on_the_results": {"notes": ["The Born charges, as means over directions and each element's atoms, are 2.58 for Sr, 2.99 for Al, 2.46 for B and −1.85 for O. A line's dipole needn't follow from the mean Born charges, since their principal values run from −2.89 to −1.38 for O."]}, "run_times": {"this_property": ["r²SCAN DFPT Γ-point phonons, permittivity and Born charges with their ground state (24 atoms, 54 k-points, further k-points of its own for the field's response): 35 s on 16 vCPUs (AMD EPYC)."]}}